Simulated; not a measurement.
{"reaction": "SiH2I2 + Cl → SiHI2 + HCl", "what": "Abstraction in the gas: Cl takes H from Si.", "about": "One reaction of two uncharged molecules in the gas. The first is a precursor for atomic layer or chemical vapour deposition, a fragment of one or the product of its earlier exchanges, and the other a co-reactant, etchant, by-product or radical that it may meet. Such reactions run where doses overlap, and are only analogues of those on a surface. The reaction was listed by rule, so the same pair may react faster in another way, and its molecules may never have been made. Each is taken as a monomer, though some, such as BH3 and many of Al's, dimerise. Formulas show which atoms are joined, and no multiple bonds.", "method": {"program": "PySCF 2.15.1, in Gaussian basis sets with density fitting. Elements beyond Kr have scalar-relativistic core potentials, and lighter ones no relativity.", "search": "The learned potential OrbMol-v2 searched each molecule's shapes, conformers and spins. It sought the path from random guesses with the bonds half made, and by drawing the free molecules together, and followed each saddle down on both sides. Isomers of one complex are taken to interconvert freely.", "structures": "The lowest few forms of each molecule and the lowest path's saddles were relaxed in ωB97X-D3(BJ), in def2-TZVP with def2-SVP on C and H. So were that path's intermediates, and the reactants' complex and the deepest one where the potential binds them by over 34 kJ/mol, in one whole spin. That functional also gave the harmonic vibrations (by finite differences), the dipoles, the Mayer bond orders and the Hirshfeld charges, whose free atoms are spherical, spin-restricted Hartree–Fock ones.", "energies": "Single points on those structures in def2-TZVPD, with no counterpoise correction. ωB97M-V is the main method, and each molecule has the spin that is lowest in it. Open shells are unrestricted, and so is a singlet saddle, pair's complex or molecule with a partly filled d shell, where ωB97X-D3(BJ) finds that lower. Those states were tested for stability only in that functional, from which the others start. The d⁰ molecules of Cr, Ru and Os were tested too, unless a doubt says otherwise, but are taken as open shells only where all four functionals prefer that by 8 kJ/mol or more, since exact exchange favours it. Other singlet molecules are restricted and untested. r²SCAN has no exact exchange, and usually puts barriers too low. Spin–orbit coupling is left out, but for the levels of free O, OH and halogen atoms, which are from separate first-order PBE0 runs in our DFT code.", "CCSD(T)": "On restricted Hartree–Fock orbitals with a frozen core, in def2-TZVPP, plus MP2's change on going to def2-QZVPP. It isn't extrapolated to a complete basis. Transition metals' outer s and p shells, and the d shells of Ga to Br and In to I, are correlated in these valence bases with no counterpoise correction, which overbinds their saddles and complexes (by up to 26 kJ/mol, or 39%, in a few tests in MP2).", "thermal_terms": "Ideal gases at 1 bar, of rigid rotors with unscaled harmonic vibrations, each in one conformer. The entropy of modes under about 100 cm⁻¹ is damped by Grimme's formula. All the methods share these terms.", "rates": "Transition-state theory from the free reactants over each saddle, with Eckart's tunnelling. That is in series with their meeting, as hard spheres 5 Å across, and with the products' parting, by detailed balance with such a meeting (or for a single product, with its falling apart at kT/h). They're forward rates, in the limit of high pressure, with any complex in a steady state. An error of 10 kJ/mol changes one eightfold at 300 °C. The shared entropies' error can be tenfold too, and isn't in the spread."}, "known_errors": ["Against measurements on small molecules, ωB97M-V missed three of our five marks. Its reaction enthalpies are off by 7 kJ/mol on average (8%) in 27 cases with no transition metal, which passed, and by 20 (24%) in 14 with one, which missed. Its 16 rates of abstraction are off threefold on average, which passed. Its 12 other rates are off twentyfold, and their changes between like cases by 106%, which missed. The worst are its only two of transition metals: Ti(NMe2)4 with NH3 is ten million times too slow, for no known reason, and Fe(CO)4 with H2, which changes spin, 20,000 times too fast. Its 20 activation energies are off by 7 kJ/mol (42%), which missed. In that order CCSD(T), which lacks that Ti case, is off by 6%, 16%, elevenfold, eightfold and 21%. Four more cases have no calculated rate. Nearly all the rates are of silanes and germanes, and none is of Mo, W, Ru, Rh or Ir, nor of an exchange between centres, a silylation, an addition to an oxo or a transfer of O.", "In 47 random cases with a rate, most of them small, a separate search from other random starts gave one over ten times higher in 1 (2%), by 300,000 times, and over ten times lower in 2.", "DFT refines only the potential's lowest saddle for a stage, unless that fails. "], "molecules": {"SiH2I2": {"spin": "singlet", "reacting_bonds": ["Si–H 1.48 Å, order 0.94"], "charges_e": ["Si +0.24"], "dipole_D": 0.84, "symmetry_number": 2}, "Cl": {"spin": "doublet", "dipole_D": 0.0, "symmetry_number": 1}, "SiHI2": {"spin": "doublet", "dipole_D": 0.62, "symmetry_number": 1}, "HCl": {"spin": "singlet", "reacting_bonds": ["Cl–H 1.28 Å, order 0.99"], "charges_e": ["Cl -0.13"], "dipole_D": 1.26, "symmetry_number": 1}}, "reaction_enthalpy_at_298_K_kJ_mol": {"ωB97M-V": -64.5, "PW6B95-D3(BJ)": -74.7, "PBE0-D3(BJ)": -78.6, "r²SCAN-D4": -83.6, "CCSD(T)": -61.8, "range": "21.8 kJ/mol, 30% of their mean size", "signs": "agree"}, "of_which_zero_point_kJ_mol": -6.3, "reaction_entropy_at_298_K_J_mol_K": 30.9, "ωB97M-V_reaction_free_energy_at_1_bar_kJ_mol": {"100 °C": -76.0, "200 °C": -79.1, "300 °C": -82.0, "400 °C": -84.9}, "paths": [{"whole_spin": "doublet", "tries": 264, "path": "The lowest found. A lower one may exist.", "stages": [{"saddle_between": "the reactants' complex and the products' complex, by descents in DFT", "imaginary_mode_cm-1": "448i", "enthalpy_over_the_free_reactants_at_298_K_kJ_mol": {"ωB97M-V": -5.4, "PW6B95-D3(BJ)": -11.6, "PBE0-D3(BJ)": -10.2, "r²SCAN-D4": -15.1, "CCSD(T)": -2.2, "range": "12.9 kJ/mol, 145% of their mean size", "signs": "agree"}, "of_which_zero_point_kJ_mol": -1.2, "entropy_at_298_K_J_mol_K": -102.2, "parting": ["Si–H 1.48 Å, order 0.92"], "forming": ["Cl–H 2.67 Å, order 0.02"], "charge_on_the_first_reactants_atoms_e": -0.01, "spin_on_them": 0.05, "structure_Å": "I 0.00 0.00 0.00; Si -0.40 -0.07 -2.37; H -1.84 0.11 -2.62; H 0.07 -1.38 -2.88; I 0.82 1.67 -3.50; Cl 2.56 -1.96 -2.12"}]}], "rates": {"°C": [100, 200, 300, 400], "log10_rate_constant_cm3_per_molecule_and_s": {"ωB97M-V": [-11.1, -11.1, -11.2, -11.2], "PW6B95-D3(BJ)": [-10.3, -10.5, -10.6, -10.7], "PBE0-D3(BJ)": [-10.4, -10.6, -10.7, -10.8], "r²SCAN-D4": [-9.9, -10.1, -10.3, -10.5], "CCSD(T)": [-11.5, -11.5, -11.5, -11.4], "range": [1.6, 1.4, 1.2, 0.9]}, "ωB97M-V_log10_chance_per_collision": [-1.7, -1.8, -1.9, -1.9], "ωB97M-V_limited_at_300_°C_by": "a saddle", "ωB97M-V_tunnelling_factor_at_the_highest_saddle": [1.0, 1.0, 1.0, 1.0]}, "doubts": ["Some of these results are doubtful; see the notes after them."], "notes_on_the_results": {"doubts": ["DFT didn't confirm the potential's lowest saddle for a stage of the doublet path, so the one given is from its next, which was up to 39 kJ/mol higher.", "Its highest saddle lies below the free reactants in electronic energy, where transition-state theory overstates the rate. No barrier was sought on the way into the complex before it."]}, "run_times": ["search over shapes, conformers and spins, with the learned potential OrbMol-v2, 3 runs (2 to 5 atoms): 10 to 13 s each on 4 vCPUs (AMD EPYC).", "ωB97X-D3(BJ) relaxations and vibrations, and single points in four functionals, in PySCF, 4 runs (1 to 5 atoms): 4 to 191 s each on 4 vCPUs (AMD EPYC).", "search for a reaction's path, with the learned potential OrbMol-v2, 2 runs (6 atoms): 92 to 211 s each on 16 vCPUs (AMD EPYC).", "ωB97X-D3(BJ) saddle search and vibrations, and single points in four functionals, in PySCF (6 atoms): 2,059 s on 8 vCPUs (AMD EPYC).", "ωB97X-D3(BJ) relaxation of a complex, in PySCF (6 atoms): 157 s on 8 vCPUs (Intel Xeon).", "CCSD(T) in a triple-zeta basis, and MP2 in that and a quadruple-zeta one, in PySCF (6 atoms): 1,009 s on 16 vCPUs (AMD EPYC).", "CCSD(T) in a triple-zeta basis, and MP2 in that and a quadruple-zeta one, in PySCF, 2 runs (4 to 5 atoms): 122 to 454 s each on 8 vCPUs (AMD EPYC).", "CCSD(T) in a triple-zeta basis, and MP2 in that and a quadruple-zeta one, in PySCF, 2 runs (1 to 2 atoms): 4 s each on 4 vCPUs (AMD EPYC)."]}